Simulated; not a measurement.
{"material": "amorphous Ge₂₈Si₁₇Sb₈S₂₉.₁Te₁₇.₉", "family": "chalcogenide glasses", "design": {"Ge": 28, "As": 0, "Sb": 8, "Si": 17, "Ga": 0, "chalcogens": {"S": 62, "Te": 38}}, "nominal_atomic_percent": {"Ge": 28, "Si": 17, "Sb": 8, "S": 29.14, "Te": 17.86}, "method": "One small cell of this glass, which a learned potential quenched from the melt. r²SCAN-D3 in the DFT code relaxed the atoms without spin, in a cell whose volume the potential had set, and HSE06 was run on the result. A gap lies between a cell's highest filled and lowest empty levels at Γ. The gap without tail states leaves about four orbitals per hundred atoms out of each band. The formation energy is from the elements' crystals, with no correction. The quench is many orders of magnitude faster than any real melt's, and the glass has no hydrogen or pores, so a deposited film may be denser or lighter. This composition may crystallise or unmix when it is really melted. In tests r²SCAN-D3 lowered the potential's resting cells by 20 to 75 meV/atom, so the potential's structures are approximate.", "check_against_measurements": "None of these values has been checked against measurements.", "atoms_in_the_cell": {"Ge": 22, "S": 23, "Sb": 6, "Si": 13, "Te": 14}, "shows_crystalline_order": false, "formation_energy_ev_per_atom": -0.193, "r2scan_gap_ev": 0.631, "r2scan_gap_without_tail_states_ev": 1.432, "hse06_gap_ev": 0.933, "hse06_gap_without_tail_states_ev": 1.815, "relaxation": {"converged": true, "steps": 9, "energy_change_ev": -1.724, "largest_force_left_ev_per_angstrom": 0.045}, "structure_from_the_learned_potential": {"cubic_cell_side_angstrom": 13.332, "positions_angstrom": {"Ge": [[3.394, 1.372, 8.382], [10.608, 2.203, 8.963], [5.23, 5.13, 8.619], [9.057, 5.907, 8.43], [6.192, 5.556, 10.87], [8.552, 3.548, 9.036], [9.129, 2.807, 12.758], [8.03, 0.336, 4.437], [8.86, 11.921, 2.807], [11.38, 9.599, 9.082], [5.774, 1.118, 7.697], [8.385, 6.645, 6.149], [10.295, 8.573, 11.09], [6.055, 12.917, 5.797], [3.187, 3.847, 8.035], [12.39, 3.533, 7.838], [8.174, 7.045, 10.409], [7.333, 3.418, 11.19], [12.397, 8.025, 7.45], [11.467, 5.859, 8.129], [2.233, 10.533, 7.921], [9.398, 8.96, 5.813]], "S": [[1.136, 12.875, 2.07], [13.33, 5.823, 4.032], [1.672, 7.922, 1.713], [11.801, 12.197, 4.288], [4.128, 5.497, 0.808], [6.704, 12.093, 1.854], [3.847, 2.018, 10.58], [5.737, 8.468, 13.007], [0.514, 5.137, 0.529], [1.176, 10.378, 12.678], [1.075, 0.18, 11.923], [3.086, 11.345, 9.882], [11.699, 12.006, 0.598], [8.697, 0.589, 13.183], [5.199, 1.046, 13.196], [11.503, 1.587, 2.608], [11.444, 7.463, 2.016], [3.374, 8.601, 4.976], [5.238, 7.191, 7.596], [10.048, 5.561, 4.89], [2.76, 7.09, 11.722], [11.699, 8.73, 5.21], [9.664, 1.321, 5.734]], "Sb": [[10.685, 13.148, 10.318], [9.272, 3.881, 1.903], [9.819, 6.195, 12.393], [6.641, 9.261, 10.834], [6.807, 3.519, 7.053], [11.478, 2.327, 11.533]], "Si": [[11.45, 0.972, 4.667], [2.235, 6.394, 0.351], [3.358, 7.195, 6.597], [12.634, 11.584, 9.575], [6.941, 0.655, 1.001], [1.236, 11.604, 10.911], [0.065, 6.576, 2.043], [12.354, 12.974, 2.366], [5.809, 1.585, 11.207], [4.751, 6.665, 12.438], [0.456, 12.212, 0.167], [3.776, 10.412, 6.066], [11.493, 6.872, 4.076]], "Te": [[7.789, 6.097, 1.139], [3.746, 12.487, 4.651], [7.006, 2.38, 2.925], [6.919, 13.2, 9.728], [2.775, 4.923, 5.723], [1.049, 3.767, 9.547], [12.306, 6.205, 10.603], [9.447, 10.756, 7.758], [0.001, 2.281, 5.728], [6.137, 10.545, 6.934], [8.817, 10.503, 12.097], [0.276, 12.149, 7.349], [1.626, 7.943, 8.359], [8.14, 9.515, 3.631]]}}, "structure_relaxed_by_dft": {"cubic_cell_side_angstrom": 13.332, "positions_angstrom": {"Ge": [[3.269, 1.172, 8.35], [10.645, 2.393, 9.115], [5.134, 4.902, 8.647], [8.898, 6.014, 8.384], [6.07, 5.453, 10.911], [8.501, 3.619, 9.043], [9.111, 2.797, 12.796], [8.171, 0.045, 4.256], [8.954, 11.73, 2.389], [11.228, 9.718, 9.132], [5.708, 1.049, 7.742], [8.099, 6.737, 6.064], [10.25, 8.409, 11.147], [6.303, 12.814, 5.938], [3.162, 3.645, 7.793], [12.38, 3.625, 7.947], [8.007, 6.958, 10.47], [7.312, 3.383, 11.208], [12.274, 8.042, 7.535], [11.344, 5.91, 8.271], [2.285, 10.429, 7.782], [9.272, 9.038, 5.916]], "S": [[1.31, 12.862, 1.982], [13.327, 5.926, 4.235], [1.627, 8.009, 1.787], [11.85, 12.424, 4.157], [4.117, 5.614, 0.943], [6.652, 11.871, 1.697], [3.865, 2.214, 10.408], [5.636, 8.485, 13.005], [0.508, 5.158, 0.771], [1.079, 10.326, 12.545], [1.37, 0.15, 11.859], [3.095, 11.185, 9.746], [11.84, 12.273, 0.498], [8.649, 0.548, 13.104], [5.077, 0.956, 13.093], [11.875, 1.856, 2.527], [11.402, 7.496, 2.176], [3.578, 8.582, 4.951], [5.078, 7.108, 7.833], [9.998, 5.637, 5.067], [2.632, 6.986, 11.771], [11.68, 8.77, 5.375], [9.587, 1.461, 5.479]], "Sb": [[10.645, 13.31, 10.215], [9.061, 3.751, 2.026], [9.56, 6.199, 12.575], [6.835, 9.417, 11.018], [6.797, 3.405, 7.078], [11.519, 2.409, 11.638]], "Si": [[11.461, 1.193, 4.56], [2.204, 6.427, 0.453], [3.446, 7.084, 6.471], [12.658, 11.713, 9.504], [6.834, 0.424, 0.823], [1.29, 11.602, 10.821], [0.043, 6.661, 2.231], [12.539, 13.174, 2.285], [5.75, 1.572, 11.136], [4.667, 6.657, 12.468], [0.612, 12.222, 0.069], [4.036, 10.339, 6.109], [11.44, 6.909, 4.248]], "Te": [[7.622, 6.016, 1.393], [4.014, 12.37, 4.671], [6.881, 2.055, 2.867], [6.862, 13.149, 9.765], [3.111, 4.878, 5.434], [1.132, 4.096, 9.406], [12.242, 6.495, 10.682], [9.668, 11.118, 7.5], [13.273, 2.413, 5.822], [6.291, 10.428, 7.201], [9.041, 10.431, 12.408], [0.147, 11.73, 7.127], [1.563, 7.862, 8.193], [8.225, 9.462, 3.622]]}}, "run_times": ["a learned potential's quench at 0.5 K/ps in LAMMPS, 4 melts to a run, 4 runs (399 to 401 atoms): 5,595 to 5,903 s each on 4 vCPUs (AMD EPYC).", "a learned potential's quench of 6 small cells in LAMMPS (78 atoms): 210 s on 4 vCPUs (AMD EPYC).", "r²SCAN-D3 relaxation, 6 runs (78 to 80 atoms): 78 to 614 s each on 16 vCPUs (AMD EPYC, Intel Xeon).", "r²SCAN-D3 single point, 6 runs (78 to 80 atoms): 8 to 31 s each on 16 vCPUs (Intel Xeon).", "HSE06 single point, 6 runs (78 to 80 atoms): 25 to 54 s each on 16 vCPUs (Intel Xeon)."]}